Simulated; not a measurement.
{"series": "Wet etching by H₂O₂ with F⁻, as an oxidant, with 3 further water molecules: M(OH)₃–M′H₃", "what_changes": "the elements M and M′", "about": "These values are gathered from the members' own records, and the series may have further members that aren't given here. A pair of members is compared in the methods that have both. The methods disagree on it if two put it in opposite orders, each by more than any stated margin, and it's otherwise too close to tell if one is within that margin. Signs are counted likewise. A percentage is null where the mean size is within the margin. Agreement between methods doesn't show that they're right.", "quantities": [{"quantity": "the free-energy barrier at 25 °C, in kJ/mol, as the largest rise from the separate reactants, their complex or an intermediate", "methods_and_checks": ["Each cluster is a free molecule, whose name gives the bond that breaks after a dash, or as atoms 1 and 2 of its SMILES, and one step's rate isn't a film's etch rate. The functionals' values are def2-TZVPD single points by PySCF 2.15.1, in SMD water unless another continuum is named, on B3LYP-D4's structures, which a learned potential proposed, and with B3LYP-D4's vibrations. Any CCSD(T) is Psi4 1.11's DLPNO, with MP2's correction to the basis limit and ωB97M-V's solvation. The separate reactants are the cluster alone, and the etchant with its waters, each at 1 mol/L but for water, which is pure. Every method's barrier is along the path whose top is the lowest found by ωB97M-V, though it may start from a minimum beside that path, and every method's highest free energy is on that same path, which needn't be the lowest by the other methods. These calculations missed their check against measurements. ωB97M-V's barriers are 13 kJ/mol (17%) off on average for molecules in water, and order 49 of 53 clearly different pairs rightly, but its differences are about as far off as the measured ones are large. Against films' etch rates it's 27 kJ/mol (30%) off for Si, Ge and their compounds, and 44 (54%) too low for metals' oxides. It orders only 24 of 35 clear pairs of films rightly, and wrongly makes nitride faster than silica in dilute HF, and Ge slower than Si in H₂O₂.", "In our oxidations by peroxides, ωB97M-V is on average 14 kJ/mol (about 12% of the barrier) above CCSD(T) at 100 highest saddles whose O–O is over 1.7 Å, by up to 49, but on average level with it at 292 shorter ones. So a barrier with a long O–O is probably too high, and its choice between two mechanisms with unlike O–O lengths is unreliable.", "The products' complex is the lowest oxidised form that was found, which may lie further steps beyond the last saddle.", "The etchant's parts start together, and the cost of bringing them together from a dilute bath is left out."], "members": [{"member": "Si(OH)₃–SiH₃", "note": "Oxidation in several steps. Its zero leaves out the coming together of F⁻ and H₂O₂ from a dilute bath, whose free energy is −6 kJ/mol by ωB97M-V at 1 mol/L, from three waters round each.", "ωB97M-V": 95.0, "PBE0-D3(BJ)": 82.9, "r²SCAN-D4": 56.9, "LC-ωPBE-D3(BJ)": 123.6, "CCSD(T)": 87.5, "ωB97M-V in C-PCM": 80.8}, {"member": "Si(OH)₃–GeH₃", "note": "Oxidation in several steps. Its zero leaves out the coming together of F⁻ and H₂O₂ from a dilute bath, whose free energy is −6 kJ/mol by ωB97M-V at 1 mol/L, from three waters round each.", "ωB97M-V": 61.8, "PBE0-D3(BJ)": 59.1, "r²SCAN-D4": 41.4, "LC-ωPBE-D3(BJ)": 107.3, "ωB97M-V in C-PCM": 49.6}, {"member": "Ge(OH)₃–SiH₃", "note": "Oxidation in several steps. Its zero leaves out the coming together of F⁻ and H₂O₂ from a dilute bath, whose free energy is −6 kJ/mol by ωB97M-V at 1 mol/L, from three waters round each. Its record lists a doubt.", "ωB97M-V": 89.3, "PBE0-D3(BJ)": 72.7, "r²SCAN-D4": 51.8, "LC-ωPBE-D3(BJ)": 110.8, "ωB97M-V in C-PCM": 95.2}, {"member": "Ge(OH)₃–GeH₃", "note": "Oxidation in several steps. Its zero leaves out the coming together of F⁻ and H₂O₂ from a dilute bath, whose free energy is −6 kJ/mol by ωB97M-V at 1 mol/L, from three waters round each.", "ωB97M-V": 137.0, "PBE0-D3(BJ)": 113.6, "r²SCAN-D4": 72.7, "LC-ωPBE-D3(BJ)": 163.2, "ωB97M-V in C-PCM": 115.6}], "agreement": {"margin": 4.0, "all methods": {"on_each_member's_sign": {"agree": 4, "disagree": 0}, "on_each_pair's_order": {"agree": 4, "disagree": 1, "too_close_to_tell": 1}}, "PBE0-D3(BJ) against ωB97M-V": {"on_each_member's_sign": {"agree": 4, "disagree": 0}, "on_each_pair's_order": {"agree": 6, "disagree": 0}, "mean_difference": -13.7, "mean_absolute_difference_as_percent_of_the_mean_size": 14.3, "mean_absolute_difference_in_changes_between_members_as_percent_of_their_mean_size": 28.8}, "r²SCAN-D4 against ωB97M-V": {"on_each_member's_sign": {"agree": 4, "disagree": 0}, "on_each_pair's_order": {"agree": 6, "disagree": 0}, "mean_difference": -40.1, "mean_absolute_difference_as_percent_of_the_mean_size": 41.8, "mean_absolute_difference_in_changes_between_members_as_percent_of_their_mean_size": 57.2}, "LC-ωPBE-D3(BJ) against ωB97M-V": {"on_each_member's_sign": {"agree": 4, "disagree": 0}, "on_each_pair's_order": {"agree": 5, "disagree": 0, "too_close_to_tell": 1}, "mean_difference": 30.4, "mean_absolute_difference_as_percent_of_the_mean_size": 31.8, "mean_absolute_difference_in_changes_between_members_as_percent_of_their_mean_size": 32.2}, "ωB97M-V in C-PCM against ωB97M-V": {"on_each_member's_sign": {"agree": 4, "disagree": 0}, "on_each_pair's_order": {"agree": 5, "disagree": 1}, "mean_difference": -10.5, "mean_absolute_difference_as_percent_of_the_mean_size": 14.0, "mean_absolute_difference_in_changes_between_members_as_percent_of_their_mean_size": 36.3}}}, {"quantity": "the path's highest free energy above the separate reactants at 25 °C, in kJ/mol", "methods_and_checks": ["Each cluster is a free molecule, whose name gives the bond that breaks after a dash, or as atoms 1 and 2 of its SMILES, and one step's rate isn't a film's etch rate. The functionals' values are def2-TZVPD single points by PySCF 2.15.1, in SMD water unless another continuum is named, on B3LYP-D4's structures, which a learned potential proposed, and with B3LYP-D4's vibrations. Any CCSD(T) is Psi4 1.11's DLPNO, with MP2's correction to the basis limit and ωB97M-V's solvation. The separate reactants are the cluster alone, and the etchant with its waters, each at 1 mol/L but for water, which is pure. Every method's barrier is along the path whose top is the lowest found by ωB97M-V, though it may start from a minimum beside that path, and every method's highest free energy is on that same path, which needn't be the lowest by the other methods. These calculations missed their check against measurements. ωB97M-V's barriers are 13 kJ/mol (17%) off on average for molecules in water, and order 49 of 53 clearly different pairs rightly, but its differences are about as far off as the measured ones are large. Against films' etch rates it's 27 kJ/mol (30%) off for Si, Ge and their compounds, and 44 (54%) too low for metals' oxides. It orders only 24 of 35 clear pairs of films rightly, and wrongly makes nitride faster than silica in dilute HF, and Ge slower than Si in H₂O₂.", "In our oxidations by peroxides, ωB97M-V is on average 14 kJ/mol (about 12% of the barrier) above CCSD(T) at 100 highest saddles whose O–O is over 1.7 Å, by up to 49, but on average level with it at 292 shorter ones. So a barrier with a long O–O is probably too high, and its choice between two mechanisms with unlike O–O lengths is unreliable.", "The products' complex is the lowest oxidised form that was found, which may lie further steps beyond the last saddle.", "The etchant's parts start together, and the cost of bringing them together from a dilute bath is left out."], "members": [{"member": "Si(OH)₃–SiH₃", "ωB97M-V": 95.0, "PBE0-D3(BJ)": 82.9, "r²SCAN-D4": 56.9, "LC-ωPBE-D3(BJ)": 123.6, "CCSD(T)": 87.5, "ωB97M-V in C-PCM": 80.8}, {"member": "Si(OH)₃–GeH₃", "ωB97M-V": 61.8, "PBE0-D3(BJ)": 59.1, "r²SCAN-D4": 41.4, "LC-ωPBE-D3(BJ)": 107.3, "ωB97M-V in C-PCM": 49.6}, {"member": "Ge(OH)₃–SiH₃", "ωB97M-V": 58.6, "PBE0-D3(BJ)": 60.4, "LC-ωPBE-D3(BJ)": 110.8, "ωB97M-V in C-PCM": 45.0}, {"member": "Ge(OH)₃–GeH₃", "ωB97M-V": 137.0, "PBE0-D3(BJ)": 113.6, "r²SCAN-D4": 72.7, "LC-ωPBE-D3(BJ)": 163.2, "ωB97M-V in C-PCM": 115.6}]}]}